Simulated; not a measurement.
{"material": "I4/mcm Co₂B(211) on R-3 SbI₃(10-11)", "family": "metals on semiconductors and insulators", "design": {"substrate": "SbI3", "film": "Co2B", "fit": 1}, "method": "One abrupt interface between two stoichiometric slabs in vacuum, at 0 K, with the film strained to the substrate. Indices are on the axes of each space group's standard setting. Each crystal was relaxed beforehand in r²SCAN+rVV10 in VASP. The learned potential PET-MAD ranked its faces and endings, and with D3 chose the arrangement, and but for magnetic metals and some other magnets set the film's thinning and inner displacements and each slab's far face, which DFT holds as they are. r²SCAN+rVV10 in our DFT code (PAW, 480 eV, dipole correction) relaxed up to 6 Å on each side of the interface, and the same atoms of each slab alone, for up to three pairs of endings. The values are those of the pair with the highest work of separation less the cost of its two cuts, which is the potential's less what the bare slabs gain in DFT. Band edges are those of the unstrained bulk crystals in HSE06, plus any spin–orbit shift from r²SCAN in VASP, lined up by the atoms' potentials in each slab's middle, and followed to the interface along any field there.", "check_against_measurements": {"summary": "The barriers were compared with published measurements on 249 pairs, whatever face was measured and with a pair's two barriers related by its measured gap, and were 0.45 eV off for electrons and 0.53 for holes (root mean square), with the largest misses on wide gaps. Their differences between two substrates under one metal beat predicting none, though for electrons only narrowly without the gaps of over 5 eV, but those between two metals on one substrate didn't: they were 0.44 eV off against 0.38, though 70% of those measured at 0.2 eV or more had the right sign. The works were compared with those of 62 pairs, mostly from liquid drops on ceramics or glass and then raised by 28% (the median by which the solid metals' calculated surface energies exceed their liquids' measured surface tensions), and were 0.76 J/m² too high on average, most of all on nitrides, SiC and diamond, and their differences were worse than predicting none (1.04 against 0.54 J/m²). The dipole is unchecked. Where two metals' barriers were calculated to differ by 0.65 eV or more, the measured difference was typically a third of that, so a ranking of metals is the calculation's, and may not hold in real contacts. The 25 electron barriers that were calculated at 0.6 eV or less, with 1.5 eV or more for holes, were 0.5 eV too low on average. About a fifth of the library was added after this comparison: most of its magnets, ordered alloys and semimetals, every crystal of over 24 atoms, and those with Pr, Nd or a noble gas. Eleven electron barriers with those metals, seven of them Cr's, were then 0.77 eV off, or 0.43 without Cr on BN, which was 2.2 eV too low. Three more were stopped unfinished.", "properties": {"electron barrier": {"bar": "missed, with an error in a change of substrate of 0.63 eV, against a bar of 0.40 and 1.31 for predicting no change", "least_change_taken_as_resolved": "0.65 eV"}, "hole barrier": {"bar": "missed, with an error in a change of substrate of 0.80 eV, against a bar of 0.40 and 1.71 for predicting no change", "least_change_taken_as_resolved": "0.8 eV"}}, "failed": {"a barrier's change between two metals on one substrate": "an error of 0.44 eV, against a bar of 0.40 and 0.38 for predicting no change", "work of separation": "an error in a change of 1.04 J/m², against a bar of 0.45 and 0.54 for predicting no change"}}, "known_limit": "Against measurements of liquid metals on crystals with a gap, this method's works of separation did worse than predicting no change. They are those of ideal, clean faces, and can be many times the measured ones, above all on diamond, SiC and nitrides. Our DFT code often warns that a k-mesh, which is shifted off Γ, lacks the crystal's symmetry. For 107 bulk crystals with that warning, the HSE06 gaps were within 0.1 eV of VASP's. Its effect on the slabs is untested.", "warnings": ["Nothing tests how far the two crystals would react in time, or whether this interface could be grown. Other faces, endings or oxygen contents can give very different values."], "caution": "Some of these results are doubtful; see the notes after them.", "substrate": {"formula": "SbI3", "space_group": "R-3", "lattice_lengths_A": [7.431, 7.431, 20.74], "face": "(10-11)", "cells_in_the_ending": 1, "outer_planes_before_relaxing": "I, I at 2.0 Å, Sb at 2.5 Å", "on_the_relaxed_bare_face": "each element's outermost atom lies at a depth of 0.0 Å for I and 2.4 Å for Sb", "hse06_gap_eV": 2.19, "r2scan_rvv10_gap_without_spin_orbit_coupling_eV": 2.27, "spin_orbit_coupling_included": true, "bare_ionisation_energy_eV": 6.32, "bare_electron_affinity_eV": 4.13}, "film": {"formula": "Co2B", "space_group": "I4/mcm", "lattice_lengths_A": [4.914, 4.914, 4.244], "face": "(211)", "cells_in_the_ending": 1, "outer_planes_before_relaxing": "CoB, Co₂ at 0.5 Å, CoB at 0.9 Å, CoB at 2.0 Å", "on_the_relaxed_bare_face": "each element's outermost atom lies at a depth of 0.0 Å for B and 0.1 Å for Co", "note": "The lattice lengths are the unstrained crystal's, and the bare levels the strained film's.", "bare_work_function_eV": 4.99}, "fit": "2 cells of Co₂B(211) on 1 of SbI₃(10-11), with [11-3] along [1-210], in 53.8 Å² and 96 atoms; the film is strained by +2.7% and −0.2% in the plane and −1.4% along its normal", "values": {"electron_barrier_eV": 1.06, "hole_barrier_eV": 1.13, "work_of_separation_J_per_m2": 1.27, "shortest_distance_across_A": 2.49, "interface_dipole_eV": -0.2}, "standard_errors": {"work_of_separation_J_per_m2": 0.01, "electron_barrier_eV": 0.05, "hole_barrier_eV": 0.05, "interface_dipole_eV": 0.05}, "definitions": {"electron_barrier_eV": "The substrate's conduction edge less the Fermi level.", "hole_barrier_eV": "The Fermi level less the substrate's valence edge.", "work_of_separation_J_per_m2": "The energy to part the interface into two relaxed slabs, with the film still strained.", "shortest_distance_across_A": "The shortest distance between an atom of the substrate and one of the film.", "interface_dipole_eV": "How far joining raises the film's levels against the substrate's, from where a common vacuum level puts them.", "standard_errors": "Rough allowances for tied endings, a field in a slab, charge in r²SCAN's bands or a semimetal's gap on the k-mesh. They aren't statistical, and leave out the method's own error."}, "search": ["the learned potential PET-MAD, with D3's dispersion, relaxed 64 placings of 2 pairs of endings, and has a work of separation of 1.54 J/m² for this one", "SbI₃ ends, before relaxing and in one cell of its face, in I, I at 2.0 Å, Sb at 2.5 Å", "Co₂B ends, before relaxing and in one cell of its face, in CoB, Co₂ at 0.5 Å, CoB at 0.9 Å, CoB at 2.0 Å", "the potential has no spin, and was given Ni in place of Co", "in the search, ferromagnetic Co₂B kept its bulk's structure throughout"], "other_endings": ["in the same DFT with SbI₃ ending in I, I at 1.0 Å, Sb at 1.5 Å, I at 2.1 Å, which ranks 0.01 J/m² behind: electron barrier 0.96 eV, hole barrier 1.23 eV, dipole −0.10 eV and work of separation 1.25 J/m², with a bare ionisation energy of 6.31 eV for SbI₃ and Co–Sb nearest across (its joined cell's furthest atom, of Sb, moved 3.32 Å; less sure, for a field in a slab, a rearranged joined cell and the start of a reaction or of mixing)", "another pair of endings ties with the first, in this ranking or in the potential's alone, so its values could have come first"], "bonding": "shortest distance across 2.49 Å (Co–Sb, the film's atom first); contacts within 1.17 times their covalent radii and 0.7 Å of both atoms' shortest: Co–Sb 7.4 per nm² at 2.49–2.61 Å, Co–I 11.2 per nm² at 2.54–2.92 Å", "structure": {"cell_A": [[7.431, 0.0, 0.0], [-3.716, 7.239, 0.0], [0.0, 0.0, 43.2]], "symbols": "I I Sb I I Sb I I I I Sb I I Sb I I I I Sb I I Sb I I B Co Co Co Co B B Co Co Co Co B B Co Co Co Co B B Co Co Co Co B B Co Co Co Co B B Co Co Co Co B B Co Co Co Co B B Co Co Co Co B B Co Co Co Co B B Co Co Co Co B B Co Co Co Co B B Co Co Co Co B", "substrate_atoms": 24, "positions_from_the_learned_potential_A": [[1.23, 0.63, 6.6], [5.02, 1.2, 8.67], [-3.53, 7.0, 8.99], [-1.14, 5.06, 9.69], [1.2, 1.8, 10.61], [0.16, 7.2, 11.26], [2.44, 5.62, 11.8], [4.92, 2.46, 12.78], [-1.2, 6.3, 13.78], [1.28, 3.09, 14.82], [3.72, 1.42, 15.32], [2.48, 6.95, 15.89], [4.95, 3.71, 16.81], [0.0, 2.0, 17.39], [2.44, 0.33, 17.88], [1.2, 4.37, 18.92], [6.19, 0.99, 19.99], [4.91, 4.88, 20.8], [-0.23, 3.44, 21.36], [2.4, 1.5, 21.79], [0.67, 5.41, 23.86], [2.76, 2.21, 24.59], [6.14, 1.88, 23.87], [-2.88, 5.86, 24.49], [4.33, 4.05, 36.6], [0.61, 4.59, 36.44], [-1.89, 5.72, 36.13], [3.07, 5.71, 36.11], [-1.28, 3.22, 35.79], [0.57, 0.14, 35.64], [2.38, 7.09, 34.67], [4.23, 4.02, 34.52], [1.73, 5.15, 34.2], [-0.74, 5.14, 34.18], [4.2, 6.27, 33.87], [-1.38, 3.19, 33.71], [4.14, 2.9, 32.75], [0.42, 3.45, 32.59], [-2.08, 4.57, 32.28], [2.89, 4.57, 32.26], [5.96, 2.08, 31.94], [4.1, 6.24, 31.79], [2.19, 5.95, 30.82], [4.04, 2.88, 30.67], [7.12, 0.38, 30.35], [-0.92, 4.0, 30.33], [4.01, 5.12, 30.02], [5.86, 2.05, 29.86], [-1.62, 5.38, 28.9], [2.09, 5.93, 28.74], [5.16, 3.43, 28.43], [-2.87, 7.05, 28.41], [0.2, 4.55, 28.09], [3.91, 5.1, 27.94], [2.0, 4.81, 26.97], [-1.72, 5.36, 26.82], [3.21, 6.48, 26.5], [-1.11, 2.86, 26.48], [3.82, 3.98, 26.17], [0.1, 4.53, 26.01], [2.47, 0.43, 36.6], [6.18, 0.97, 36.44], [3.68, 2.1, 36.13], [1.22, 2.09, 36.11], [0.57, 6.84, 35.79], [2.42, 3.76, 35.64], [0.52, 3.48, 34.67], [2.37, 0.4, 34.52], [-0.13, 1.53, 34.2], [4.84, 1.52, 34.18], [2.34, 2.65, 33.87], [0.47, 6.81, 33.71], [-1.43, 6.52, 32.75], [2.28, 7.07, 32.59], [3.49, 0.96, 32.28], [1.03, 0.95, 32.26], [0.39, 5.69, 31.94], [2.24, 2.62, 31.79], [0.33, 2.33, 30.82], [-1.53, 6.5, 30.67], [1.54, 4.0, 30.35], [4.65, 0.38, 30.33], [2.15, 1.5, 30.02], [0.29, 5.67, 29.86], [3.96, 1.76, 28.9], [0.23, 2.31, 28.74], [-0.41, 7.05, 28.43], [2.7, 3.43, 28.41], [5.77, 0.93, 28.09], [2.05, 1.48, 27.94], [0.15, 1.19, 26.97], [3.86, 1.74, 26.82], [1.36, 2.86, 26.5], [0.75, 6.48, 26.48], [1.97, 0.36, 26.17], [5.67, 0.91, 26.01]], "relaxed_positions_A": [[1.23, 0.63, 6.6], [5.02, 1.2, 8.67], [-3.53, 7.0, 8.99], [-1.14, 5.06, 9.69], [1.2, 1.8, 10.61], [0.16, 7.2, 11.26], [2.44, 5.62, 11.8], [4.92, 2.46, 12.78], [-1.2, 6.3, 13.78], [1.28, 3.09, 14.82], [3.72, 1.42, 15.32], [2.48, 6.95, 15.89], [4.95, 3.71, 16.81], [0.0, 2.0, 17.39], [2.44, 0.33, 17.88], [1.2, 4.37, 18.92], [6.2, 1.0, 19.96], [4.86, 4.87, 20.82], [-0.24, 3.46, 21.41], [2.42, 1.5, 21.8], [0.74, 5.46, 23.65], [2.79, 2.21, 24.62], [6.13, 1.96, 23.79], [-2.87, 5.9, 24.51], [4.32, 4.03, 36.62], [0.6, 4.58, 36.46], [-1.9, 5.7, 36.15], [3.07, 5.7, 36.13], [-1.29, 3.21, 35.81], [0.56, 0.13, 35.66], [2.37, 7.08, 34.69], [4.22, 4.01, 34.54], [1.72, 5.13, 34.22], [-0.74, 5.13, 34.2], [4.19, 6.25, 33.89], [-1.39, 3.18, 33.73], [4.14, 2.89, 32.77], [0.41, 3.44, 32.61], [-2.09, 4.56, 32.3], [2.88, 4.56, 32.28], [5.96, 2.06, 31.96], [4.09, 6.23, 31.81], [2.19, 5.94, 30.84], [4.04, 2.86, 30.68], [7.1, 0.38, 30.37], [-0.92, 3.99, 30.33], [4.0, 5.12, 30.04], [5.86, 2.06, 29.89], [-1.68, 5.37, 28.87], [2.09, 5.89, 28.74], [5.15, 3.4, 28.4], [-2.87, 7.07, 28.43], [0.17, 4.55, 28.12], [3.97, 5.12, 27.99], [1.88, 4.82, 26.89], [-1.65, 5.3, 26.76], [3.19, 6.46, 26.57], [-1.13, 2.83, 26.38], [3.79, 4.0, 26.24], [0.19, 4.46, 26.08], [2.47, 0.42, 36.62], [6.17, 0.96, 36.46], [3.67, 2.09, 36.15], [1.21, 2.08, 36.13], [0.57, 6.82, 35.81], [2.42, 3.75, 35.66], [0.51, 3.46, 34.69], [2.36, 0.39, 34.54], [-0.13, 1.51, 34.22], [4.83, 1.51, 34.2], [2.33, 2.63, 33.89], [0.47, 6.8, 33.73], [-1.44, 6.51, 32.77], [2.27, 7.06, 32.61], [3.49, 0.94, 32.3], [1.02, 0.94, 32.28], [0.38, 5.68, 31.96], [2.23, 2.61, 31.81], [0.33, 2.32, 30.84], [-1.53, 6.48, 30.67], [1.53, 4.0, 30.36], [4.65, 0.36, 30.34], [2.15, 1.5, 30.03], [0.29, 5.66, 29.88], [3.93, 1.74, 28.91], [0.23, 2.3, 28.75], [-0.43, 7.02, 28.4], [2.71, 3.45, 28.4], [5.78, 0.92, 28.15], [2.06, 1.48, 27.97], [0.09, 1.2, 26.93], [3.92, 1.7, 26.84], [1.34, 2.85, 26.54], [0.7, 6.46, 26.39], [1.95, 0.39, 26.22], [5.72, 0.83, 26.18]], "largest_force_eV_per_A": 0.078}, "notes_on_the_results": {"warnings": ["The joined cell has rearranged, moving an atom of I in SbI₃ by 4.8 Å, and another search could end elsewhere.", "The crystals have begun to react or mix, and the values include that. These atoms have lost at least half of their shortest bonds to their own crystal, and are bonded to the other: 2 I of SbI₃ (from Sb to Co) and 1 Sb of SbI₃ (from I to Co)."]}, "run_times": ["structure search with the learned potential PET-MAD and D3 (96 atoms): 220 s on 16 vCPUs (Intel Xeon).", "r²SCAN+rVV10 potentials and edges of a bulk crystal in our DFT code (8 atoms): 7 s on 16 vCPUs (AMD EPYC).", "HSE06 band edges of a bulk crystal in our DFT code (8 atoms): 41 s on 16 vCPUs (Intel Xeon).", "r²SCAN+rVV10 relaxation of a slab in our DFT code, 5 runs (24 to 96 atoms): 66 to 2,400 s each on 16 vCPUs (AMD EPYC, Intel Xeon).", "r²SCAN+rVV10 single point of a slab in our DFT code, 2 runs (96 atoms): 586 to 885 s each on 60 vCPUs (AMD EPYC, Intel Xeon).", "r²SCAN+rVV10 single point of a slab in our DFT code, 3 runs (24 to 72 atoms): 68 to 312 s each on 16 vCPUs (Intel Xeon)."]}